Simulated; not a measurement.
{"property": "ideal tensile strength", "host": "TiN", "host_structure": "rock-salt", "load": "tension along [1 0 0]", "guest": "Sc on 1 of 8 Ti sites", "cell": "Ti7ScN8", "series": ["The ideal strength of rock-salt TiN in tension along [1 0 0], with a guest on 1 of 8 Ti sites", "The ideal strength of rock-salt TiN in tension along [1 0 0], by its share of Sc on Ti sites"], "definition": "The crystal is stretched along [1 0 0], which is z, with its atoms and the other five stresses relaxed. The x axis is along [0 1 0]. The guests form an ordered, neutral superlattice, whether or not so much would dissolve. Its planes of guests can set the peak, so a random solution's strength may be quite different. The ideal strength is the first peak of the true stress against the engineering strain, along a path that keeps the cell's periodicity and the symmetry that the load leaves. It is an upper bound for a crystal with no defects, and real ones usually fail far below it.", "method": "r²SCAN, PBEsol and RPBE each relaxed the crystal and followed its own path, in VASP 6.6.1 (a patched build), in a cell of 16 atoms with 729 k-points and Methfessel–Paxton smearing of 0.2 eV. All values are from plane waves to 600 eV and the PAW datasets Ti_sv_GW, Sc_sv_GW and N_GW_new. Stresses were corrected for the basis's Pulay stress. An optimiser of ours relaxed whatever the load's symmetry leaves free, until what was left should change the stress by about 1% or 0.02 GPa, though a point, even the peak, can be some 6% high where the crystal is about to give way. The highest point was then nudged, within that symmetry, and relaxed again more tightly. A fall of under 2% or 0.12 GPa isn't counted as a peak. The peak is the highest calculated point, so its strain can be off by half a step, and its stress can be about 2% low. The runs had no spin, and at the highest stress a start from parallel moments found no lower state. With no load, the cell was also relaxed from a shake, which found nothing over 0.015 eV lower. The pure host that it's compared with was followed in the same supercell, with only the symmetry of the guest's site, so that it too can give way by a soft phonon that those allow. The pure host's path, on its own usual k-mesh, was tested near its highest stress, and further back if it was unstable there. The test took the phonons by finite displacements (Phonopy), at the 16 wavevectors of a supercell of 32 atoms with 216 k-points, and long waves in every direction from the elastic constants under that stress. It misses instabilities at other wavevectors, and any that has healed by that strain. Wavevectors are in the conventional cell's reciprocal vectors. There is no spin–orbit coupling, zero-point motion or temperature.", "known_errors": "Values of this sort haven't been checked against measurements. In a sample of cases, a finer k-mesh with less smearing moved most peaks by under 1%, but several metals' by up to 7%. Where a curve pauses, the mesh can also decide whether that pause counts as the first peak, and so change the value severalfold. Single points in a second code, our DFT code, on the same structures gave most peak stresses within 2%, and all over 1 GPa within 6%. A metal's first slope is less certain than its peak. In tests of a metal with a guest, the finer mesh moved changes from the pure host of under 20% by up to 2 percentage points, so a smaller change means little.", "peak_stress_GPa": {"r2SCAN": 33.1, "PBEsol": 34.6, "RPBE": 27.5}, "strain_at_the_peak_percent": {"r2SCAN": 15.0, "PBEsol": 15.0, "RPBE": 13.7}, "how_the_path_ends": {"r2SCAN, PBEsol and RPBE": "The stress passes through a smooth peak."}, "earlier_instability": "Whether a distortion that the path forbids sets in earlier wasn't tested. In r²SCAN, in the pure host, the path becomes unstable at about 7.6% strain and 28.1 GPa, which is 83% of its highest stress of 34.1 in its own cell, by a soft phonon at q = (0.5, 0, -0.5). So the guest's cell may not reach its peak either.", "pure_host_peak_stress_on_the_same_k_points_GPa": {"r2SCAN": 34.0, "PBEsol": 35.5, "RPBE": 28.3}, "agreement_on_the_change": "The methods agree on the sign. They span 0.3 percentage points, or 11% of their mean size.", "unstrained_crystal": {"space_group": "Fm-3m (225)", "conventional_cell_to_which_the_indices_refer_as_a_mean_over_the_supercell": {"r2SCAN": {"a_ang": 4.26}, "PBEsol": {"a_ang": 4.232}, "RPBE": {"a_ang": 4.302}}, "volume_that_the_guest_adds_good_to_about_1_r2SCAN_ang3": 3.1, "structure_r2SCAN": {"cell_ang": [[4.26, 4.26, 0.0], [-4.26, 0.0, 4.26], [0.0, -4.26, 4.26]], "atoms_ang": ["N 2.130 2.130 2.130", "Ti 2.130 0.000 2.130", "N 0.000 -2.096 4.260", "Ti 0.000 2.130 2.130", "N -2.096 0.000 4.260", "Ti -2.130 -2.130 4.260", "N 0.000 0.000 6.356", "Ti 2.130 2.130 0.000", "N 0.000 0.000 2.165", "Ti 0.000 -2.130 2.130", "N 2.096 0.000 4.260", "Ti -2.130 0.000 2.130", "N 0.000 2.096 4.260", "Ti 0.000 0.000 4.260", "N -2.130 -2.130 6.391", "Sc 0.000 0.000 0.000"]}}, "path_r2SCAN": {"columns": ["strain_percent", "stress_GPa", "energy_meV_per_atom", "volume_change_percent", "strain_along_x_percent", "strain_along_y_percent", "the_Ti–N_bond_that_stretches_most_ang"], "rows": ["0.0 | 0.0 | 0.0 | 0.0 | 0.0 | 0.0 | 2.096", "1.0 | 5.21 | 1.7 | 0.7 | -0.2 | -0.2 | 2.117", "2.5 | 11.8 | 9.5 | 1.6 | -0.4 | -0.4 | 2.149", "5.0 | 20.3 | 33.8 | 3.3 | -0.8 | -0.8 | 2.203", "7.5 | 26.5 | 68.7 | 5.0 | -1.2 | -1.2 | 2.257", "10.0 | 30.6 | 111.0 | 6.8 | -1.5 | -1.5 | 2.311", "12.5 | 32.7 | 157.4 | 8.5 | -1.8 | -1.8 | 2.365", "15.0 | 33.1 | 205.4 | 10.2 | -2.1 | -2.1 | 2.423", "17.5 | 32.5 | 252.9 | 11.9 | -2.4 | -2.4 | 2.476", "20.0 | 31.4 | 298.9 | 13.7 | -2.7 | -2.7 | 2.534"]}, "path_PBEsol_strain_percent_and_stress_GPa": "0.0 0.0; 1.0 5.49; 2.5 12.5; 5.0 21.5; 7.5 28.0; 10.0 32.3; 12.5 34.3; 15.0 34.6; 17.5 33.9", "path_RPBE_strain_percent_and_stress_GPa": "0.0 -0.01; 1.0 4.48; 2.5 10.2; 5.0 17.5; 7.5 22.7; 10.0 26.0; 12.5 27.4; 13.7 27.5; 15.0 27.4; 17.5 26.6", "at_the_highest_stress_r2SCAN": {"space_group": "I4/mmm (139)", "stresses_xx_yy_zz_yz_xz_xy_GPa_tension_positive": [0.02, 0.02, 33.1, 0.0, 0.0, 0.0], "bonds_in_the_cell_with_their_lengths_unstrained_and_here_ang": ["2 Ti–N: 2.10 to 2.42", "12 Ti–N: 2.13 to 2.45", "2 Sc–N: 2.16 to 2.48", "4 Sc–N: 2.16 to 2.13", "24 Ti–N: 2.13 to 2.09", "4 Ti–N: 2.10 to 2.05"], "structure": {"cell_ang": [[4.171, 4.171, 0.0], [-4.171, 0.0, 4.9], [0.0, -4.171, 4.9]], "atoms_ang": ["N 2.086 2.086 2.450", "Ti 2.086 0.000 2.450", "N 0.000 -2.046 4.900", "Ti 0.000 2.086 2.450", "N -2.046 0.000 4.900", "Ti -2.086 -2.086 4.900", "N 0.000 0.000 7.323", "Ti 2.086 2.086 0.000", "N 0.000 0.000 2.476", "Ti 0.000 -2.086 2.450", "N 2.046 0.000 4.900", "Ti -2.086 0.000 2.450", "N 0.000 2.046 4.900", "Ti 0.000 0.000 4.900", "N -2.086 -2.086 7.349", "Sc 0.000 0.000 0.000"]}}, "run_times": ["r²SCAN relaxation of the crystal, in VASP, 2 runs (2 atoms): 29 to 165 s each on 16 vCPUs (AMD EPYC).", "r²SCAN relaxations of the crystal with its guest, in VASP (16 atoms): 2,459 s on 32 vCPUs (AMD EPYC).", "r²SCAN relaxations along the path, in VASP, 7 runs (16 atoms): 751 to 2,646 s each on 32 vCPUs (AMD EPYC, Intel Xeon).", "r²SCAN relaxations along the path, in VASP (2 atoms): 440 s on 16 vCPUs (AMD EPYC).", "r²SCAN phonons and stiffness of the unstrained crystal, in VASP (32 atoms): 1,745 s on 32 vCPUs (AMD EPYC).", "r²SCAN phonons and stiffness of the strained crystal, in VASP, 3 runs (32 atoms): 2,077 to 3,383 s each on 32 vCPUs (AMD EPYC, Intel Xeon).", "r²SCAN relaxation of the crystal, in VASP (16 atoms): 122 s on 32 vCPUs (AMD EPYC).", "r²SCAN single point at the peak, and a trial of moments, in VASP (16 atoms): 971 s on 32 vCPUs (AMD EPYC).", "PBEsol relaxation of the crystal, in VASP, 2 runs (16 atoms): 137 to 198 s each on 32 vCPUs (AMD EPYC).", "PBEsol relaxations along the path, in VASP, 5 runs (16 atoms): 600 to 1,415 s each on 32 vCPUs (AMD EPYC, Intel Xeon).", "RPBE relaxation of the crystal, in VASP, 2 runs (16 atoms): 113 to 191 s each on 32 vCPUs (AMD EPYC, Intel Xeon).", "RPBE relaxations along the path, in VASP, 5 runs (16 atoms): 662 to 1,544 s each on 32 vCPUs (AMD EPYC, Intel Xeon)."]}